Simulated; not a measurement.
{"reaction": "NiCp2 + AlH3 → NiHCp + AlH2Cp", "what": "Exchange of ligands in the gas: Cp on Ni changes places with H on the Al of AlH3.", "abbreviations": {"Cp": "cyclopentadienyl, C5H5"}, "about": "One reaction of two uncharged molecules in the gas. The first is a precursor for atomic layer or chemical vapour deposition, a fragment of one or the product of its earlier exchanges, and the other a co-reactant, etchant, by-product or radical that it may meet. Such reactions run where doses overlap, and are only analogues of those on a surface. The reaction was listed by rule, so the same pair may react faster in another way, and its molecules may never have been made. Each is taken as a monomer, though some, such as BH3 and many of Al's, dimerise. Formulas show which atoms are joined, and no multiple bonds.", "method": {"program": "PySCF 2.15.1, in Gaussian basis sets with density fitting. Elements beyond Kr have scalar-relativistic core potentials, and lighter ones no relativity.", "search": "The learned potential OrbMol-v2 searched each molecule's shapes, conformers and spins. It sought the path from random guesses with the bonds half made, and by drawing the free molecules together, and followed each saddle down on both sides. Isomers of one complex are taken to interconvert freely.", "structures": "The lowest few forms of each molecule and the lowest path's saddles were relaxed in ωB97X-D3(BJ), in def2-TZVP with def2-SVP on C and H. So were that path's intermediates, and the reactants' complex and the deepest one where the potential binds them by over 34 kJ/mol, in one whole spin. That functional also gave the harmonic vibrations (by finite differences), the dipoles, the Mayer bond orders and the Hirshfeld charges, whose free atoms are spherical, spin-restricted Hartree–Fock ones.", "energies": "Single points on those structures in def2-TZVPD, with no counterpoise correction. ωB97M-V is the main method, and each molecule has the spin that is lowest in it. Open shells are unrestricted, and so is a singlet saddle, pair's complex or molecule with a partly filled d shell, where ωB97X-D3(BJ) finds that lower. Those states were tested for stability only in that functional, from which the others start. The d⁰ molecules of Cr, Ru and Os were tested too, unless a doubt says otherwise, but are taken as open shells only where all four functionals prefer that by 8 kJ/mol or more, since exact exchange favours it. Other singlet molecules are restricted and untested. r²SCAN has no exact exchange, and usually puts barriers too low. Spin–orbit coupling is left out, but for the levels of free O, OH and halogen atoms, which are from separate first-order PBE0 runs in our DFT code.", "thermal_terms": "Ideal gases at 1 bar, of rigid rotors with unscaled harmonic vibrations, each in one conformer. The entropy of modes under about 100 cm⁻¹ is damped by Grimme's formula. All the methods share these terms.", "rates": "Transition-state theory from the free reactants over each saddle, with Eckart's tunnelling. That is in series with their meeting, as hard spheres 5 Å across, and with the products' parting, by detailed balance with such a meeting (or for a single product, with its falling apart at kT/h). They're forward rates, in the limit of high pressure, with any complex in a steady state. An error of 10 kJ/mol changes one eightfold at 300 °C. The shared entropies' error can be tenfold too, and isn't in the spread."}, "known_errors": ["Against measurements on small molecules, ωB97M-V missed three of our five marks. Its reaction enthalpies are off by 7 kJ/mol on average (8%) in 27 cases with no transition metal, which passed, and by 20 (24%) in 14 with one, which missed. Its 16 rates of abstraction are off threefold on average, which passed. Its 12 other rates are off twentyfold, and their changes between like cases by 106%, which missed. The worst are its only two of transition metals: Ti(NMe2)4 with NH3 is ten million times too slow, for no known reason, and Fe(CO)4 with H2, which changes spin, 20,000 times too fast. Its 20 activation energies are off by 7 kJ/mol (42%), which missed. In that order CCSD(T), which lacks that Ti case, is off by 6%, 16%, elevenfold, eightfold and 21%. Four more cases have no calculated rate. Nearly all the rates are of silanes and germanes, and none is of Mo, W, Ru, Rh or Ir, nor of an exchange between centres, a silylation, an addition to an oxo or a transfer of O.", "In 47 random cases with a rate, most of them small, a separate search from other random starts gave one over ten times higher in 1 (2%), by 300,000 times, and over ten times lower in 2.", "DFT refines only the potential's lowest saddle for a stage, unless that fails. "], "molecules": {"NiCp2": {"spin": "triplet", "other_spins_over_it_kJ_mol": {"singlet, as one determinant that mixes spins (⟨S²⟩ is 1.01 in ωB97M-V), so the pure spin's gap can be twice this": {"ωB97M-V": 43.0, "PW6B95-D3(BJ)": 38.5, "PBE0-D3(BJ)": 39.2, "r²SCAN-D4": 33.5}}, "reacting_bonds": ["Ni–C 2.19 Å, order 0.37; summed over that group's 5 donor atoms, 1.87"], "charges_e": ["Ni +0.23"], "dipole_D": 0.0, "symmetry_number": 10}, "AlH3": {"spin": "singlet", "reacting_bonds": ["Al–H 1.59 Å, order 0.95"], "charges_e": ["Al +0.49"], "dipole_D": 0.0, "symmetry_number": 6}, "NiHCp": {"spin": "triplet", "other_spins_over_it_kJ_mol": {"singlet, as one determinant that mixes spins (⟨S²⟩ is 0.81 in ωB97M-V), so the pure spin's gap can be twice this": {"ωB97M-V": 37.1, "PW6B95-D3(BJ)": 34.8, "PBE0-D3(BJ)": 36.5, "r²SCAN-D4": 28.4}}, "reacting_bonds": ["Ni–H 1.54 Å, order 0.97"], "charges_e": ["Ni +0.21"], "dipole_D": 1.99, "symmetry_number": 1}, "AlH2Cp": {"spin": "singlet", "reacting_bonds": ["Al–C 2.23 Å, order 0.35; summed over that group's 5 donor atoms, 1.88"], "charges_e": ["Al +0.40"], "dipole_D": 1.88, "symmetry_number": 1}}, "reaction_enthalpy_at_298_K_kJ_mol": {"ωB97M-V": 83.6, "PW6B95-D3(BJ)": 81.7, "PBE0-D3(BJ)": 77.7, "r²SCAN-D4": 89.6, "range": "11.9 kJ/mol, 14% of their mean size", "signs": "agree"}, "of_which_zero_point_kJ_mol": 2.3, "reaction_entropy_at_298_K_J_mol_K": 58.0, "ωB97M-V_reaction_free_energy_at_1_bar_kJ_mol": {"100 °C": 61.9, "200 °C": 56.2, "300 °C": 50.4, "400 °C": 44.7}, "paths": [{"whole_spin": "triplet", "tries": 192, "path": "The lowest found. A lower one may exist.", "stages": [{"saddle_between": "the reactants' complex and an intermediate with both the old and the new bonds, by descents on the potential, whose saddle is like this one", "imaginary_mode_cm-1": "191i", "enthalpy_over_the_free_reactants_at_298_K_kJ_mol": {"ωB97M-V": 0.7, "PW6B95-D3(BJ)": -5.9, "PBE0-D3(BJ)": -8.1, "r²SCAN-D4": -7.8, "range": "8.8 kJ/mol, of values near zero", "signs": "too near zero to tell"}, "of_which_zero_point_kJ_mol": 7.5, "entropy_at_298_K_J_mol_K": -134.7, "parting": ["Ni–C 2.12 Å, order 0.41; summed over that group's 5 donor atoms, 1.33", "Al–H 1.60 Å, order 0.87"], "forming": ["Ni–H 2.53 Å, order 0.08", "Al–C 2.32 Å, order 0.34; summed over that group's 5 donor atoms, 0.42"], "charge_on_the_first_reactants_atoms_e": 0.26, "spin_on_them": 1.98, "structure_Å": "Ni 0.00 0.00 0.00; C -1.89 -0.95 -0.06; H -2.62 -0.33 -0.59; C -1.07 -1.97 -0.65; H -1.04 -2.24 -1.71; C -0.35 -2.60 0.38; H 0.35 -3.43 0.26; C -0.65 -1.93 1.60; H -0.49 -2.35 2.61; C -1.60 -0.89 1.31; H -2.07 -0.25 2.05; C 1.62 1.09 -0.97; H 2.54 0.60 -1.29; C 0.44 1.26 -1.75; H 0.30 0.92 -2.77; C -0.53 1.93 -0.95; H -1.54 2.18 -1.25; C 0.05 2.17 0.33; H -0.44 2.65 1.18; C 1.38 1.65 0.32; H 2.07 1.66 1.15; Al 1.56 -1.46 2.14; H 1.37 -0.29 3.21; H 1.94 -2.92 2.65; H 2.19 -1.05 0.73"}, {"no_barrier": "On the potential the free products can fall together into an intermediate with both the old and the new bonds with no barrier. ωB97X-D3(BJ) single points at 20 places on that approach, from +7 to -174 kJ/mol over those molecules in their lowest spins, show none over 4 kJ/mol, though one between two of them wouldn't show, and that functional and basis tend to bind more than ωB97M-V does."}], "lowest_complexes_found": [{"what": "an intermediate with both the old and the new bonds", "enthalpy_over_the_free_reactants_at_298_K_kJ_mol": {"ωB97M-V": -53.4, "PW6B95-D3(BJ)": -54.6, "PBE0-D3(BJ)": -66.9, "r²SCAN-D4": -67.0, "range": "13.6 kJ/mol, 22% of their mean size", "signs": "agree"}, "entropy_at_298_K_J_mol_K": -130.6, "parting": ["Ni–C 2.21 Å, order 0.38; summed over that group's 5 donor atoms, 0.80", "Al–H 1.68 Å, order 0.54"], "forming": ["Ni–H 1.65 Å, order 0.46", "Al–C 2.13 Å, order 0.53; summed over that group's 5 donor atoms, 0.77"], "other_bonds_between_the_two": ["Ni–Al 2.74 Å, order 0.24"], "charge_on_the_first_reactants_atoms_e": 0.17, "spin_on_them": 1.92}, {"what": "the reactants' complex", "enthalpy_over_the_free_reactants_at_298_K_kJ_mol": {"ωB97M-V": -18.1, "PW6B95-D3(BJ)": -23.2, "PBE0-D3(BJ)": -19.6, "r²SCAN-D4": -19.1, "range": "5.1 kJ/mol, 25% of their mean size", "signs": "agree"}, "entropy_at_298_K_J_mol_K": -121.2, "parting": ["Ni–C 2.17 Å, order 0.39; summed over that group's 5 donor atoms, 1.77", "Al–H 1.59 Å, order 0.94"], "forming": ["Ni–H 3.43 Å, order 0.00", "Al–C 2.80 Å, order 0.13; summed over that group's 5 donor atoms, 0.21"], "charge_on_the_first_reactants_atoms_e": 0.18, "spin_on_them": 2.0}]}], "rates": {"°C": [100, 200, 300, 400], "log10_rate_constant_cm3_per_molecule_and_s": {"ωB97M-V": [-18.2, -15.7, -14.1, -13.3], "PW6B95-D3(BJ)": [-17.9, -15.5, -13.9, -13.0], "PBE0-D3(BJ)": [-17.4, -15.0, -13.5, -12.7], "r²SCAN-D4": [-19.0, -16.3, -14.6, -13.4], "range": [1.6, 1.3, 1.1, 0.7]}, "ωB97M-V_log10_chance_per_collision": [-8.8, -6.4, -4.8, -4.1], "ωB97M-V_limited_at_300_°C_by": "the products' parting, so this is only a ceiling, and the need to line up can make the real rate far lower", "ωB97M-V_tunnelling_factor_at_the_highest_saddle": [1.0, 1.0, 1.0, 1.0]}, "doubts": ["Some of these results are doubtful; see the notes after them."], "notes_on_the_results": {"doubts": ["Its highest saddle lies below the free reactants in electronic energy, where transition-state theory overstates the rate. No barrier was sought on the way into the complex before it."]}, "run_times": ["search over shapes, conformers and spins, with the learned potential OrbMol-v2, 4 runs (4 to 21 atoms): 13 to 137 s each on 4 vCPUs (AMD EPYC, Intel Xeon).", "ωB97X-D3(BJ) relaxations and vibrations, and single points in four functionals, in PySCF, 2 runs (12 to 21 atoms): 932 to 5,911 s each on 8 vCPUs (AMD EPYC, Intel Xeon).", "ωB97X-D3(BJ) relaxations and vibrations, and single points in four functionals, in PySCF, 2 runs (4 to 13 atoms): 15 to 369 s each on 4 vCPUs (AMD EPYC, Intel Xeon).", "search for a reaction's path, with the learned potential OrbMol-v2, 2 runs (25 atoms): 941 to 1,011 s each on 16 vCPUs (AMD EPYC).", "ωB97X-D3(BJ) saddle search and vibrations, and single points in four functionals, in PySCF (25 atoms): 4,266 s on 8 vCPUs (AMD EPYC).", "ωB97X-D3(BJ) single points along a path, in PySCF (25 atoms): 3,243 s on 8 vCPUs (AMD EPYC).", "ωB97X-D3(BJ) relaxation of a complex, its vibrations, and single points in four functionals, in PySCF, 2 runs (25 atoms): 4,658 to 6,046 s each on 8 vCPUs (AMD EPYC, Intel Xeon)."]}